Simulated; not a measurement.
{"formula": "FrBCl4", "space_group": "Pmn2_1", "property": "effective masses", "method": {"name": "r²SCAN+rVV10 without spin–orbit coupling or phonons, as the bare bands' conductivity masses, averaged over each edge's carriers at 300 K", "program": "The DFT code and BoltzTraP2 26.3.1"}, "notes": ["A carrier's mass is the harmonic mean over directions.", "The distance to the next band is the least at one k-point, among the states within 0.1 eV of the edge.", "Spin–orbit coupling on its heavy atoms can change the masses markedly.", "Coordinates of k are in the reciprocal axes of the conventional cell.", "The remaining notes are on the crystal's structure and ground state.", "Nearly all the compounds of Fr from which the hull is built are copies of like elements' compounds, so a missing competing phase is likelier than usual.", "The gap of a halide in r²SCAN+rVV10 is typically 25 to 35% too narrow, by our tests."], "caution": "Some of these results are doubtful; see the notes after them.", "structure": {"cell": {"a": 9.115, "b": 5.792, "c": 7.032}, "sites": [["Fr", "2a", 0, 0.1188, 0], ["B", "2a", 0, 0.7419, 0.4541], ["Cl", "2a", 0, 0.0612, 0.4871], ["Cl", "2a", 0, 0.6101, 0.6948], ["Cl", "4b", 0.1644, 0.6502, 0.3165]], "relaxed_in": "r²SCAN+rVV10", "starting_structure": "a guess, made by putting other elements into another crystal's structure, with its cell estimated from like compounds, by learned potentials and a fit to DFT's volumes"}, "values": {"electron_mass_mₑ": 0.46, "electron_masses_by_direction_mₑ": {"along a": 0.42, "along c": 0.46, "along b": 0.51}, "electron_density_of_states_mass_mₑ": 0.45, "effective_density_of_conduction_states_at_300_K_per_cm3": 7.6e+18, "conduction_bottom_at": "Γ", "distance_to_the_next_conduction_band_eV": 0.69, "hole_mass_mₑ": 4.9, "hole_masses_by_direction_mₑ": {"along a": 2.5, "along c": 7.9, "along b": 12}, "hole_density_of_states_mass_mₑ": 6.8, "effective_density_of_valence_states_at_300_K_per_cm3": 4.5e+20, "valence_top_at": "near k = (0, 0.33, 0)", "distance_to_the_next_valence_band_eV": 0.0}, "ground_state": {"method": "r²SCAN+rVV10", "program": "dft", "energy_above_hull_meV_per_atom": 0, "magnetic_order": "none"}, "notes_on_the_results": {"on_the_method": {"known_error": "We have no test on bands as narrow as its holes', whose masses depend strongly on the functional, and whose real carriers often hop as small polarons, while in our tests the electrons' masses of 12 semiconductors were 8% off HSE06's."}}, "run_times": {"this_property": ["r²SCAN+rVV10 single point with band energies, 5 runs (12 atoms, 24 k-points): from 19 s (bands at 36 k-points) to 78 s (bands at 320 k-points) on 16 vCPUs (Intel Xeon), summing to 4.6 min.", "r²SCAN+rVV10 single point with band energies, 2 runs (12 atoms, 24 k-points): 33 s (bands at 1 k-point) and 36 s (bands at 4 k-points) on 4 vCPUs (Intel Xeon).", "BoltzTraP2, band interpolation and Boltzmann transport (12 atoms, 7 bands, 363 irreducible k-points): 10 s on 4 vCPUs (AMD EPYC).", "Together these used 79 vCPU-minutes."]}}